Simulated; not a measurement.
{"formula": "TaNb12Au3", "space_group": "Pmmm", "property": "orbital make-up of the electronic states", "method": {"name": "r²SCAN, with Löwdin's projections of the states", "program": "our DFT code", "known_error": "In our tests on 61 crystals, our DFT code and VASP agreed within 0.05 eV on a centre and 1 point on a share nine times in ten, but another choice of orbitals often changes a share by 10 to 60% of itself, and typically moves a centre by 0.1 eV, or by 0.3 for an early metal's d and 0.7 for a metal's p."}, "notes": ["Our DFT code projects the states on free atoms' orbitals, made orthogonal by Löwdin's method, and our own script averages over energy, so counts and shares are approximate.", "A shell's centre is the mean energy of the middle 80% of its filled states, over all its element's atoms, and its marks are the means around their 10% and 90% points. Its count includes its share of the bonds, so a formally empty shell has one too.", "Energies are from the Fermi level, and states are counted down to −12 eV, or −17 for Ta 5d and Nb 4d. A shell may have gaps between its marks, so its centre is a mean and needn't be a level. Weight in a distant band can pull a mark far out, and the centre too.", "Densities of states are of both spins, and are converged to about 5%, except beside narrow peaks and in dips. Those at the Fermi level are averaged over about 0.1 eV, so beside a steep edge they take in its tail.", "The rest of the states lies in shells that aren't named, such as most elements' outer s, or in no orbital, as between the atoms. Most metals' empty p shells aren't projected on, so their neighbours' counts and shares take in part of that weight.", "These states are calculated without spin–orbit coupling, which would split Au 5d and Ta 5d."], "values": {"filled_shells": {"Ta 5d": {"electrons_per_atom": 3.9, "centre_eV": -1.91, "lower_mark_eV": -3.3, "upper_mark_eV": -0.4}, "Nb 4d": {"electrons_per_atom": 4.3, "centre_eV": -1.95, "lower_mark_eV": -4.7, "upper_mark_eV": -0.4}, "Au 5d": {"electrons_per_atom": 9.4, "centre_eV": -5.66, "lower_mark_eV": -6.0, "upper_mark_eV": -4.1}}, "states_at_the_fermi_level_per_eV_per_atom": 1.06, "mean_states_per_eV_per_atom_in_ranges_from_the_fermi_level": {"−1.5 to 0 eV": 1.02, "−0.3 to 0 eV": 1.0, "0 to 0.3 eV": 1.19, "0 to 1.5 eV": 0.76}, "shares_at_the_fermi_level_percent": {"Nb 4d": 83, "Au 5d": 4, "Ta 5d": 4, "the rest": 8}, "states_at_the_fermi_level_per_eV_per_atom_of_its_element": {"Ta 5d": 0.73, "Nb 4d": 1.17, "Au 5d": 0.25}}, "structure": {"cell": {"a": 5.235, "b": 5.236, "c": 10.454}, "sites": [["Ta", "1a", 0, 0, 0], ["Nb", "2k", 0.2454, 0.5, 0], ["Nb", "2l", 0.2504, 0.5, 0.5], ["Nb", "2s", 0.5, 0, 0.1271], ["Nb", "2s", 0.5, 0, 0.3783], ["Nb", "4u", 0, 0.2471, 0.2489], ["Au", "1c", 0, 0, 0.5], ["Au", "2t", 0.5, 0.5, 0.2504]], "relaxed_in": "r²SCAN", "starting_structure": "a guess, made by putting other elements into another crystal's structure, and relaxing or resizing it with learned potentials"}, "ground_state": {"method": "r²SCAN", "program": "our DFT code", "energy_above_hull_meV_per_atom": 0, "magnetic_order": "none"}, "notes_on_the_results": {"notes": ["Within 1.5 eV of the Fermi level the density of states, per eV and atom and averaged over about 0.1 eV, is highest (1.26) at +0.15 eV. Within 1.5 eV of the Fermi level it is lowest (0.48) at +1.20 eV."]}, "run_times": {"this_property": ["Our DFT code, r²SCAN single point with density of states (16 atoms, 196 k-points, 1,183-point k-mesh for the density of states): 32 s on 16 vCPUs (AMD EPYC)."]}}